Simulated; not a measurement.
{"property": "cleavage with guests", "host": "Cu", "host_structure": "fcc", "plane": "(1 1 1)", "guest": "Mn on Cu sites", "coverage": "6.03 per nm², which is 1 in 3 of the plane's own cells", "series": ["The cleavage of fcc Cu on (1 1 1), with guests on Cu sites, 1 in 3 cells", "The cleavage of fcc Cu on (1 1 1), with Mn on Cu sites"], "definition": "The guests lie in an ordered sheet at the cut. The work of separation is the energy to part the crystal at a cut, per unit area, and so is the sum of the two new faces' energies. The rigid one moves the two sides apart with no atom relaxed, and the traction is its slope with the opening. The relaxed work's change for each guest is the guest's energy on the new face less that in the crystal, which is the segregation energy in Rice and Wang's theory of embrittlement. A negative one weakens the crystal. The number of guests is fixed, as in a fast fracture, and every cell is neutral. The relaxed work takes them from their lowest form in the crystal to their lowest on a face, and the rigid one parts the crystal as it has relaxed around them. The rigid values are those of one cut. The cut one layer further along, or one that leaves the guests on the other half, can be weaker. Other defects of the same atoms in the crystal, such as an interstitial guest beside a vacancy, weren't searched, and may be lower. The z axis is the plane's normal, so a slab's upper face is (1 1 1).", "method": "r²SCAN in VASP 6.6.1 (a patched build), on 21 sites that are 14.4 Å thick, in a cell of 4.38 × 4.38 Å at 60°, with about 12.5 Å of vacuum once they're apart. The learned potential PET-MAD ranked the plane's cuts, of which r²SCAN's lowest was taken, and searched the clean faces for a reconstruction in this cell. It then relaxed the guest from the faces' outermost Cu sites, and from each sort of Cu site in the crystal, in 22 relaxations. r²SCAN relaxed the lowest forms, and every value and structure here is DFT's. In the crystal the plane's lattice and the cell's lean were held, and its height relaxed on the coarser mesh, so the traction at no opening isn't quite zero. The guest started from 10.5 and 3.5 μB, which VASP spreads over all its valence electrons, so that its d shell gets under half. Proposed forms in which a layer peels off, or a whole dense plane of a clean face slides onto other sites, were left out, since in a metastable crystal they begin another phase. The slab's middle, with 3 of its atoms, was held as in the crystal. The rest was relaxed on 48 k-points, and the energy is on 144 k-points, with Methfessel–Paxton smearing of 0.3 eV and, where its faces differ, a dipole correction. A relaxation had that only if the slab has a gap and its two vacuum levels differ by over 1 eV. The closed cell has the same points in the plane, and its cut was opened by lengthening its third vector, with fewer points along that as it opens, which can move the curve's tail by up to 3% of the work. All values are from plane waves to 600 eV and the PAW datasets Cu_GW and Mn_sv_GW. Stresses were corrected for the basis's Pulay stress. The clean cells were run without spin. PBEsol, RPBE and r²SCAN+rVV10 repeated the key energies, and the traction at r²SCAN's peak, as single points on its structures, strained to their own lattices, but for r²SCAN+rVV10, which is on r²SCAN's. The other functionals had the starting moments of r²SCAN's magnetic states, and tried no others. Bader's charges are from critic2. Neighbours are listed out to 3.08 Å, or to 1.22 times the nearest one's distance if that is more, and gaps are those on the k-mesh. There is no spin–orbit coupling, zero-point motion or temperature.", "known_errors": "On the cases calculated so far, the main method missed its check against published measurements, most of them taken from abstracts or at second hand: against solutes' measured enthalpies of segregation to elements' surfaces, the sign was right in 63 of 69. The size was off by 85% (0.33 eV) at the median of 30, and typically 1.7 times the measured one, and the order was right in 87% of the pairs whose measurements differ by over 30%. In a few tests, a finer k-mesh, a thicker slab or single points in a second code, our DFT code, moved a guest's change in the relaxed work by about 0.01 eV, or under 1% of its cell's work. A harder search of 9 random cases moved none by over 0.01 eV. Those forms are included, but a face, or a guest on a site, may have a lower one too. The changes in the rigid work and the traction depend far more on the guest's form, and on how it lies to the cut: with N in AlN, two equally low forms give the first as 0.0 and −1.0 eV. ", "change_in_the_relaxed_work_eV_per_guest": {"r2SCAN": -0.12, "PBEsol": 0.11, "RPBE": 0.09, "r2SCAN+rVV10": -0.13}, "agreement_on_that_change": "The methods disagree on the sign. They span 0.24 eV, or 213% of their mean size.", "change_in_the_relaxed_work_percent": {"r2SCAN": -3.8, "PBEsol": 3.3, "RPBE": 3.6, "r2SCAN+rVV10": -3.5}, "change_in_the_rigid_work_eV_per_guest": {"r2SCAN": -0.03, "PBEsol": 0.11, "RPBE": 0.1, "r2SCAN+rVV10": -0.04}, "change_in_the_peak_traction_percent": {"r2SCAN": -0.4, "PBEsol": 2.6, "RPBE": 2.3, "r2SCAN+rVV10": -1.0}, "agreement_on_the_traction's_change": "A method is within 1.5 percentage points of zero, so the sign is unsure. The methods span 3.6 percentage points, or 229% of their mean size.", "relaxed_work_of_separation_J_per_m2": {"with_guests": {"r2SCAN": 3.02, "PBEsol": 3.4, "RPBE": 2.31, "r2SCAN+rVV10": 3.6}, "clean": {"r2SCAN": 3.15, "PBEsol": 3.29, "RPBE": 2.23, "r2SCAN+rVV10": 3.73}}, "peak_traction_GPa": {"with_guests": {"r2SCAN": 22.0, "PBEsol": 24.3, "RPBE": 17.7, "r2SCAN+rVV10": 23.8}, "clean": {"r2SCAN": 22.1, "PBEsol": 23.7, "RPBE": 17.3, "r2SCAN+rVV10": 24.0}}, "cut": {"bonds_broken_in_the_cell": "9 Cu–Cu of 2.53 Å", "outermost_atoms": "3 Cu on both faces", "gap_between_its_atomic_planes_ang": 2.06}, "perfect_crystal_r2SCAN": {"space_group": "Fm-3m (225)", "conventional_cell_to_which_the_indices_refer": {"a_ang": 3.573}, "atoms": [{"element": "Cu", "neighbours_ang": "12 Cu at 2.527", "bader_charge_e": 0.0}]}, "guest_in_the_crystal_r2SCAN": {"distance_from_the_cut's_middle_ang": 1.06, "neighbours_ang": "6 Cu at 2.527, 6 Cu at 2.574", "bader_charge_e": 0.68, "moment_muB": 3.72, "expansion_along_the_normal_ang": 0.11, "starts_on_the_coarser_mesh": [{"start": "one of the search's, from 10.5 μB on the guest", "ended": "as the one given"}, {"start": "one of the search's, from 3.5 μB on the guest", "energy_eV": 0.0}], "structure": {"cell_ang": [[3.79, -2.188, 0.0], [3.79, 2.188, 0.0], [-1.263, 0.729, 14.552]], "atoms_ang": ["Cu 1.252 0.736 1.072", "Cu 2.526 1.456 3.142", "Cu 3.789 2.188 5.202", "Cu 5.053 2.918 7.264", "Cu 6.315 3.645 9.331", "Cu 7.571 4.370 11.400", "Cu 3.800 0.736 1.074", "Cu 5.055 1.461 3.142", "Cu 6.317 2.188 5.209", "Cu 7.581 2.918 7.271", "Cu 8.844 3.650 9.331", "Cu 10.118 4.370 11.401", "Cu 11.370 5.106 13.513", "Cu 6.316 0.718 1.074", "Cu 7.578 1.460 3.142", "Cu 8.843 2.189 5.202", "Cu 10.107 2.917 7.271", "Cu 11.373 3.646 9.331", "Cu 12.634 4.388 11.400", "Cu 13.897 5.105 13.513", "Mn 8.844 5.106 13.513"]}}, "guest_on_a_face_r2SCAN": {"face": "upper", "height_over_the_host's_outermost_atom_ang": 0.31, "neighbours_ang": "6 Cu at 2.546, 3 Cu at 2.741", "bader_charge_e": 0.69, "moment_muB": 4.0, "work_function_eV": {"upper_face": 4.55, "lower_face": 4.85}, "moment_muB_per_cell": 4.35, "starts_on_the_coarser_mesh": [{"start": "one of the search's, from 10.5 μB on the guest", "ended": "as the one given"}, {"start": "one of the search's, from 3.5 μB on the guest", "energy_eV": 0.0}], "structure": {"cell_ang": [[3.79, -2.188, 0.0], [3.79, 2.188, 0.0], [0.0, 0.0, 24.9]], "atoms_ang": ["Cu 1.264 0.729 6.291", "Cu 2.527 1.458 8.334", "Cu 3.791 2.188 10.383", "Cu 5.054 2.917 12.439", "Cu 6.318 3.647 14.498", "Cu 7.593 4.383 16.553", "Cu 3.791 0.729 6.291", "Cu 5.054 1.458 8.334", "Cu 6.317 2.188 10.383", "Cu 7.581 2.917 12.439", "Cu 8.844 3.646 14.498", "Cu 10.096 4.383 16.553", "Cu 11.371 5.105 18.568", "Cu 6.317 0.729 6.291", "Cu 7.581 1.458 8.334", "Cu 8.844 2.187 10.383", "Cu 10.108 2.917 12.439", "Cu 11.370 3.647 14.498", "Cu 12.634 4.362 16.553", "Cu 13.898 5.105 18.568", "Mn 8.844 5.105 18.882"]}}, "clean_slab_r2SCAN": {"work_function_eV": 4.85, "largest_move_from_the_crystal's_sites_ang": 0.03}, "rigid_opening_with_guests_r2SCAN": {"columns": ["opening_ang", "energy_J_per_m2", "traction_GPa", "largest_moment_muB"], "rows": ["0 | 0.0 | 0.25 | 3.72", "0.25 | 0.277 | 18.3 | 3.79", "0.45 | 0.689 | 21.9 | 3.82", "0.49 | 0.776 | 22.0 | 3.83", "0.65 | 1.123 | 21.0 | 3.84", "0.9 | 1.61 | 17.7 | 3.86", "1.4 | 2.309 | 10.7 | 3.88", "2.2 | 2.858 | 4.0 | 3.89", "apart | 3.124 | – | 3.9"]}, "rigid_opening_clean_r2SCAN": {"columns": ["opening_ang", "energy_J_per_m2", "traction_GPa"], "rows": ["0 | 0.0 | -0.07", "0.25 | 0.282 | 18.6", "0.45 | 0.702 | 22.1", "0.65 | 1.141 | 21.2", "0.9 | 1.628 | 17.7", "1.4 | 2.323 | 10.6", "2.2 | 2.871 | 4.16", "apart | 3.151 | –"]}, "run_times": ["r²SCAN relaxation of the crystal, in VASP (1 atoms): 227 s on 16 vCPUs (AMD EPYC).", "a search of cuts and their faces on the learned potential PET-MAD (7 atoms): 66 s on 16 vCPUs (Intel Xeon).", "r²SCAN relaxation of a slab, in VASP (7 atoms): 104 s on 16 vCPUs (AMD EPYC).", "r²SCAN relaxation of a slab, from a shake, in VASP (7 atoms): 236 s on 16 vCPUs (AMD EPYC).", "a search of faces in a wider cell on the learned potential PET-MAD (21 atoms): 143 s on 16 vCPUs (Intel Xeon).", "r²SCAN relaxation of a slab, in VASP, 3 runs (21 atoms): 180 to 1,119 s each on 32 vCPUs (AMD EPYC, Intel Xeon).", "r²SCAN relaxation of a slab, from a shake, in VASP (21 atoms): 922 s on 32 vCPUs (AMD EPYC).", "a search of a guest's sites on the learned potential PET-MAD (21 atoms): 81 s on 16 vCPUs (AMD EPYC).", "r²SCAN single point of the closed cell, in VASP, 3 runs (21 atoms): 164 to 1,959 s each on 32 vCPUs (AMD EPYC).", "r²SCAN single point of a slab, in VASP, 4 runs (21 atoms): 316 to 2,521 s each on 32 vCPUs (AMD EPYC, Intel Xeon).", "r²SCAN single point of a partly opened cut, in VASP, 13 runs (21 atoms): 318 to 3,233 s each on 32 vCPUs (AMD EPYC, Intel Xeon).", "PBEsol relaxation of the crystal, in VASP (1 atoms): 38 s on 16 vCPUs (AMD EPYC).", "PBEsol single point of the closed cell, in VASP, 2 runs (21 atoms): 495 to 1,399 s each on 32 vCPUs (AMD EPYC).", "PBEsol single point of a slab, in VASP, 4 runs (21 atoms): 108 to 1,361 s each on 32 vCPUs (AMD EPYC, Intel Xeon).", "PBEsol single point of a partly opened cut, in VASP, 2 runs (21 atoms): 450 to 1,095 s each on 32 vCPUs (AMD EPYC).", "RPBE relaxation of the crystal, in VASP (1 atoms): 43 s on 16 vCPUs (AMD EPYC).", "RPBE single point of the closed cell, in VASP, 2 runs (21 atoms): 544 to 2,500 s each on 32 vCPUs (AMD EPYC).", "RPBE single point of a slab, in VASP, 4 runs (21 atoms): 114 to 1,290 s each on 32 vCPUs (AMD EPYC, Intel Xeon).", "RPBE single point of a partly opened cut, in VASP, 2 runs (21 atoms): 272 to 991 s each on 32 vCPUs (AMD EPYC, Intel Xeon).", "r²SCAN+rVV10 single point of the closed cell, in VASP, 2 runs (21 atoms): 555 to 2,511 s each on 32 vCPUs (AMD EPYC, Intel Xeon).", "r²SCAN+rVV10 single point of a slab, in VASP, 4 runs (21 atoms): 225 to 1,667 s each on 32 vCPUs (AMD EPYC, Intel Xeon).", "r²SCAN+rVV10 single point of a partly opened cut, in VASP, 2 runs (21 atoms): 608 to 2,002 s each on 32 vCPUs (AMD EPYC).", "r²SCAN relaxation of the crystal with its guest, in VASP, 2 runs (21 atoms): 895 to 1,087 s each on 32 vCPUs (AMD EPYC)."]}